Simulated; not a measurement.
{"formula": "CuSc2(P2O7)2", "space_group": "P2_1/c", "property": "effective masses", "method": {"name": "r²SCAN without spin–orbit coupling or phonons, as the bare bands' conductivity masses, averaged over each edge's carriers at 300 K", "program": "The DFT code and BoltzTraP2 26.3.1"}, "notes": ["A carrier's mass is the harmonic mean over directions.", "The distance to the next band is the least at one k-point, among the states within 0.1 eV of the edge.", "A density-of-states mass is that of one band with both spins which would hold as many carriers.", "The moments are held in their order, which a real crystal may have lost at 300 K. Another order, even of nearly the same energy, can halve or double a heavy mass.", "Values are capped at 50 mₑ. A heavier mass is only rough, and the interpolation's noise can make it far too light.", "Coordinates of k are in the reciprocal axes of the conventional cell.", "The remaining notes are on the crystal's structure and ground state.", "r²SCAN can choose the wrong magnetic order, or give one to a crystal that really has none."], "caution": "Some of these results are doubtful; see the notes after them.", "structure": {"cell": {"a": 6.743, "b": 5.387, "c": 17.124, "beta": 110.89}, "sites": [["Cu", "2a", 0, 0, 0], ["Sc", "4e", 0.2162, 0.2551, 0.8804], ["P", "4e", 0.1164, 0.2456, 0.1664], ["P", "4e", 0.444, 0.239, 0.5943], ["O", "4e", 0.006, 0.5336, 0.8798], ["O", "4e", 0.0323, 0.0031, 0.1162], ["O", "4e", 0.129, 0.2157, 0.255], ["O", "4e", 0.2508, 0.2036, 0.0137], ["O", "4e", 0.3552, 0.2329, 0.6694], ["O", "4e", 0.3933, 0.5581, 0.3859], ["O", "4e", 0.4713, 0.0166, 0.4106]], "relaxed_in": "r²SCAN", "starting_structure": "a guess, made by putting other elements into another crystal's structure, and relaxing or resizing it with learned potentials"}, "values": {"electron_mass_mₑ": 27, "electron_masses_by_direction_mₑ": {"along a": 15, "along b": 24, "normal to the ab plane": "over 50"}, "electron_density_of_states_mass_mₑ": 12, "effective_density_of_conduction_states_at_300_K_per_cm3": 9.8e+20, "conduction_bottom_at": "zone-boundary point k = (0.5, 0, 0)", "distance_to_the_next_conduction_band_of_its_spin_eV": 0.0, "distance_to_the_conduction_bottom_of_the_other_spin_eV": 3.19, "hole_mass_mₑ": 7.9, "hole_masses_by_direction_mₑ": {"along a": 6.0, "along b": 6.2, "normal to the ab plane": 20}, "hole_density_of_states_mass_mₑ": 3.7, "effective_density_of_valence_states_at_300_K_per_cm3": 1.8e+20, "valence_top_at": "Γ", "distance_to_the_next_valence_band_of_its_spin_eV": 0.0, "distance_to_the_valence_top_of_the_other_spin_eV": 0.26}, "ground_state": {"method": "r²SCAN", "program": "dft", "energy_above_hull_meV_per_atom": 0, "magnetic_order": "ferromagnetic", "kind_of_order_is_decided_in_this_method": false}, "notes_on_the_results": {"notes": ["Electrons, whose edge lies at the zone-boundary point k = (0.5, 0, 0): 15.1 mₑ along a, 23.5 along b and 600 normal to the ab plane, with a harmonic mean of 27.1. Their density-of-states mass, that of one band with both spins which would hold as many carriers as all their valleys do, is 11.5 mₑ. At the edge's own wavevector, the next band of its spin lies 0.02 eV higher. Among the states within 0.1 eV of the edge, that vertical distance falls to zero. The other spin's edge lies about 3.19 eV higher.", "The gap of these bands, 1.90 eV, is well under HSE06's, 4.14, but HSE06 can overstate the gaps of such compounds, so either may be the nearer.", "The remaining notes are on the crystal's structure and ground state.", "The magnetic order is undecided, since the lowest states are too close to rank with confidence.", "The gap depends on the order: in r²SCAN and on the same k-points, another state, with opposed spins and no net moment, has a gap that is 0.09 eV wider.", "Without a U, the gap in r²SCAN of a compound with moments on an open d shell can be several times too narrow."], "on_the_method": {"known_error": "We have no test on magnets or on bands as narrow as its electrons' and holes', whose masses depend strongly on the functional, and whose real carriers often hop as small polarons."}}, "run_times": {"this_property": ["r²SCAN single point with band energies, 5 runs (42 atoms, 80 k-points, spin-polarised): from 51 s (bands at 56 k-points) to 9.9 min (bands at 320 k-points) on 16 vCPUs, summing to 24 min.", "BoltzTraP2, band interpolation and Boltzmann transport (42 atoms, 14 bands, 265 irreducible k-points): 4 s on 4 vCPUs (Intel Xeon).", "Together these used 6.3 vCPU-hours."]}}